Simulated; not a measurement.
{"series": "Ordered monolayers: R = 1H,1H,2H,2H-perfluorodecyl; bare monoclinic ZrO₂(001); 2.48 molecules per nm²", "what_changes": "the head", "about": "These values are gathered from the members' own records, and the series may have further members that aren't given here. A pair of members is compared in the methods that have both. The methods disagree on it if two put it in opposite orders, each by more than any stated margin, and it's otherwise too close to tell if one is within that margin. Signs are counted likewise. A percentage is null where the mean size is within the margin. Agreement between methods doesn't show that they're right.", "quantities": [{"quantity": "the energy of the equation, per molecule, in eV", "methods_and_checks": ["Plane-wave PAW DFT in VASP 6.6.1, at 0 K with no vibrations. rev-vdW-DF2 relaxed the structures, and r²SCAN+rVV10, optB88-vdW and BEEF-vdW are single points on those. These calculations missed our marks against measured monolayers, as their changes of work function are off by 69 to 87%, mostly too negative, and their energies are unchecked. A second, harder search of 55 random layers found a packing over 0.1 eV lower for 3 of them, by up to 0.3 eV (16%). It moved their changes of work function, which depend strongly on the packing, by about 0.14 eV (12%) on average, and by up to 1.6 eV."], "members": [{"member": "R–COOH → RCOO* + H*", "note": "One of the face's O has moved by 2.2 Å under the layer, and the values include that change of the face.", "rev-vdW-DF2": -3.05, "r²SCAN+rVV10": -3.43, "optB88-vdW": -3.63, "BEEF-vdW": -2.76}, {"member": "R–NH₂ → RNH₂*", "note": "One of the face's O has moved by 1.7 Å under the layer, and the values include that change of the face.", "rev-vdW-DF2": -2.05, "r²SCAN+rVV10": -2.3, "optB88-vdW": -2.58, "BEEF-vdW": -1.95}, {"member": "R–OH → RO* + H*", "rev-vdW-DF2": -2.68, "r²SCAN+rVV10": -3.02, "optB88-vdW": -3.24, "BEEF-vdW": -2.39}, {"member": "R–PO(OH)₂ → RPO₃H* + H*", "note": "Protons moved as it relaxed. In each cell the molecules have given 4 to the face, where by the equation they give 2. The values are of the relaxed structure. One of the face's O has moved by 2.8 Å under the layer, and the values include that change of the face.", "rev-vdW-DF2": -4.21, "r²SCAN+rVV10": -4.78, "optB88-vdW": -4.82, "BEEF-vdW": -3.55}, {"member": "R–SH → RS* + H*", "note": "One of the face's O has moved by 1.7 Å under the layer, and the values include that change of the face.", "rev-vdW-DF2": -2.17, "r²SCAN+rVV10": -2.51, "optB88-vdW": -2.7, "BEEF-vdW": -1.99}, {"member": "R–SO₃H → RSO₃* + H*", "note": "One of the face's O has moved by 2.1 Å under the layer, and the values include that change of the face.", "rev-vdW-DF2": -3.39, "r²SCAN+rVV10": -3.83, "optB88-vdW": -3.99, "BEEF-vdW": -3.09}], "agreement": {"margin": 0.1, "all methods": {"on_each_member's_sign": {"agree": 6, "disagree": 0}, "on_each_pair's_order": {"agree": 14, "disagree": 0, "too_close_to_tell": 1}}, "r²SCAN+rVV10 against rev-vdW-DF2": {"on_each_member's_sign": {"agree": 6, "disagree": 0}, "on_each_pair's_order": {"agree": 15, "disagree": 0}, "mean_difference": -0.387, "mean_absolute_difference_as_percent_of_the_mean_size": 13.2, "mean_absolute_difference_in_changes_between_members_as_percent_of_their_mean_size": 13.1}, "optB88-vdW against rev-vdW-DF2": {"on_each_member's_sign": {"agree": 6, "disagree": 0}, "on_each_pair's_order": {"agree": 15, "disagree": 0}, "mean_difference": -0.568, "mean_absolute_difference_as_percent_of_the_mean_size": 19.4, "mean_absolute_difference_in_changes_between_members_as_percent_of_their_mean_size": 4.2}, "BEEF-vdW against rev-vdW-DF2": {"on_each_member's_sign": {"agree": 6, "disagree": 0}, "on_each_pair's_order": {"agree": 14, "disagree": 0, "too_close_to_tell": 1}, "mean_difference": 0.303, "mean_absolute_difference_as_percent_of_the_mean_size": 10.4, "mean_absolute_difference_in_changes_between_members_as_percent_of_their_mean_size": 21.3}}}, {"quantity": "the change of work function, in eV", "methods_and_checks": ["Plane-wave PAW DFT in VASP 6.6.1, at 0 K with no vibrations. rev-vdW-DF2 relaxed the structures, and r²SCAN+rVV10, optB88-vdW and BEEF-vdW are single points on those. These calculations missed our marks against measured monolayers, as their changes of work function are off by 69 to 87%, mostly too negative, and their energies are unchecked. A second, harder search of 55 random layers found a packing over 0.1 eV lower for 3 of them, by up to 0.3 eV (16%). It moved their changes of work function, which depend strongly on the packing, by about 0.14 eV (12%) on average, and by up to 1.6 eV."], "members": [{"member": "R–COOH → RCOO* + H*", "note": "One of the face's O has moved by 2.2 Å under the layer, and the values include that change of the face.", "rev-vdW-DF2": -0.73, "r²SCAN+rVV10": -0.75, "optB88-vdW": -0.73, "BEEF-vdW": -0.67}, {"member": "R–NH₂ → RNH₂*", "note": "One of the face's O has moved by 1.7 Å under the layer, and the values include that change of the face.", "rev-vdW-DF2": -1.13, "r²SCAN+rVV10": -1.15, "optB88-vdW": -1.13, "BEEF-vdW": -1.12}, {"member": "R–OH → RO* + H*", "rev-vdW-DF2": -0.81, "r²SCAN+rVV10": -0.8, "optB88-vdW": -0.81, "BEEF-vdW": -0.77}, {"member": "R–PO(OH)₂ → RPO₃H* + H*", "note": "Protons moved as it relaxed. In each cell the molecules have given 4 to the face, where by the equation they give 2. The values are of the relaxed structure. One of the face's O has moved by 2.8 Å under the layer, and the values include that change of the face.", "rev-vdW-DF2": -0.67, "r²SCAN+rVV10": -0.68, "optB88-vdW": -0.67, "BEEF-vdW": -0.58}, {"member": "R–SH → RS* + H*", "note": "One of the face's O has moved by 1.7 Å under the layer, and the values include that change of the face.", "rev-vdW-DF2": 0.02, "r²SCAN+rVV10": 0.04, "optB88-vdW": 0.03, "BEEF-vdW": 0.08}, {"member": "R–SO₃H → RSO₃* + H*", "note": "One of the face's O has moved by 2.1 Å under the layer, and the values include that change of the face.", "rev-vdW-DF2": -0.58, "r²SCAN+rVV10": -0.56, "optB88-vdW": -0.58, "BEEF-vdW": -0.51}], "agreement": {"margin": 0.3, "all methods": {"on_each_member's_sign": {"agree": 5, "disagree": 0, "too_close_to_tell": 1}, "on_each_pair's_order": {"agree": 9, "disagree": 0, "too_close_to_tell": 6}}, "r²SCAN+rVV10 against rev-vdW-DF2": {"on_each_member's_sign": {"agree": 5, "disagree": 0, "too_close_to_tell": 1}, "on_each_pair's_order": {"agree": 9, "disagree": 0, "too_close_to_tell": 6}, "mean_difference": 0.0, "mean_absolute_difference_as_percent_of_the_mean_size": 2.5, "mean_absolute_difference_in_changes_between_members_as_percent_of_their_mean_size": 5.2}, "optB88-vdW against rev-vdW-DF2": {"on_each_member's_sign": {"agree": 5, "disagree": 0, "too_close_to_tell": 1}, "on_each_pair's_order": {"agree": 9, "disagree": 0, "too_close_to_tell": 6}, "mean_difference": 0.00167, "mean_absolute_difference_as_percent_of_the_mean_size": 0.3, "mean_absolute_difference_in_changes_between_members_as_percent_of_their_mean_size": 0.8}, "BEEF-vdW against rev-vdW-DF2": {"on_each_member's_sign": {"agree": 5, "disagree": 0, "too_close_to_tell": 1}, "on_each_pair's_order": {"agree": 9, "disagree": 0, "too_close_to_tell": 6}, "mean_difference": 0.055, "mean_absolute_difference_as_percent_of_the_mean_size": 8.4, "mean_absolute_difference_in_changes_between_members_as_percent_of_their_mean_size": 7.5}}}]}